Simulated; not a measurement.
{"subject": "a clean grain boundary", "material": "Ge (diamond)", "boundary": "Σ99 (557)[1-10] symmetric tilt boundary", "method": "Plane-wave PAW DFT in our DFT code, at 0 K, without vibrations or spin–orbit coupling. The cell is a periodic bicrystal of 232 atoms, with two equivalent boundaries about 17 Å apart. r²SCAN relaxed its atoms (to 0.01 eV/Å, from a shaken start in place of the program's test for saddles) and its third vector, with the other two held at r²SCAN's bulk lattice. The boundary's energy is the bicrystal's excess over the perfect crystal, on the same k-points in the plane. The work of separation is the energy to part one boundary into two faces in the same repeat, so it has no plastic work and no larger reconstruction. The faces are as the cut leaves them, and may keep part of the boundary. r²SCAN relaxed the faces on a coarser mesh, and their energy is on the bicrystal's. The values in HSE06 and PBEsol are single points on r²SCAN's structures, scaled evenly to each method's own bulk volume. The bicrystal's mesh has 3 k-points (2 in HSE06), a Gaussian smearing of 0.01 eV is extrapolated to none, and the smooth cutoff's middle is 450 eV in r²SCAN, 300 eV in HSE06 and 450 eV in PBEsol. The search for lower electronic states was on for these energies.", "search": "Potentials only proposed the structures. 2,899 trials, many with annealing, varied the grains' slide and the boundary's number of atoms, in repeats of up to 2 coincidence cells. Most ran on Tersoff's and Kumagai's potentials for silicon, scaled to this lattice, and the learned potential PET-MAD ranked the best. The first two searches, which were independent, did not end on the same energy. r²SCAN relaxed 6 candidates, and this is the lowest that ended soundly, or the simplest within 0.003 J/m² plus 0.7% of it. The cut is the weakest that the potential found among 134 flat and wavy ones, with the two weakest compared in r²SCAN.", "lab_check": "Our energies of semiconductors' boundaries have no lab check, as we found no usable measurement in Si or Ge.", "our_tests": "These are of samples from all our crystals. Of 62 boundaries searched again, about three times as long and from other seeds, 4 fell by 3 to 5% in energy and no other by over 1%. In 30, grains 1.7 times as thick changed the energy by 1.3% on average (at most 6.5%), and the excess volume by 0.03 Å (10% of its mean). Relaxing 13 again, with no symmetry and the program's own tolerances and test for saddles, left 12 within 0.5%, while one grain of the other transformed. On six, VASP's r²SCAN was within 3% of our DFT code's in the work of separation, and in the energy within 4%, or 0.003 J/m² for a twin of 0.02.", "doubts": ["Its work of separation is an upper bound, as a larger repeat or a further search may find a weaker cut.", "Some of these results are doubtful; see the notes after them."], "geometry": {"relation": "The upper grain is the lower one turned by 180° about the boundary's normal.", "disorientation_deg": 62.6, "lower_grain's_directions": {"x": "[1-10]", "y": "[7 7 -10]"}, "r²SCAN_lattice_constants_A": [5.677, 5.677, 5.677], "in_series": ["symmetric tilt about [1-10], at 90.6° (the tilt angle, which is 0° on (001))"]}, "boundary_energy_J_m2": {"r²SCAN": 0.416, "HSE06": 0.386, "PBEsol": 0.352}, "work_of_separation_J_m2": {"r²SCAN": 2.0, "HSE06": 1.98, "PBEsol": 1.82}, "agreement": "The methods agree on the sign of the boundary's energy, and span 15% of r²SCAN's value. The methods agree on the sign of the work of separation, and span 9% of r²SCAN's value.", "r²SCAN_plain_faces": {"about": "r²SCAN relaxed the perfect crystal's slab, 14 Å thick or more and in its smallest repeat, at the flat cut on this plane that the potential found weakest. Where the grains' planes differ, it's the mean of their two slabs. The work to those faces is the work of that cleaving less the boundary's energy.", "work_of_cleaving_the_perfect_crystal_J_m2": 2.34, "work_of_separation_to_those_faces_J_m2": 1.92}, "r²SCAN_form": {"about": "A bond joins atoms within 3.07 Å. An atom is disturbed if its nearest shells, of twelve or more atoms, lie, as a root mean square, over a tenth of the shortest bond from their places in either grain. A hole's radius is the distance from its middle to the nearest nucleus. Counts are for one boundary.", "excess_volume_A3_per_A2": 0.26, "repeat_in_coincidence_cells": 2, "repeat's_area_A2": 160.3, "the_boundary's_plane_is": "no mirror or glide plane", "disturbed_atoms_per_nm2": 39.9, "net_bonds_missing_per_nm2": 0.0, "bonds_cut_in_separation_per_nm2": 7.5, "shortest_distances_A": {"bicrystal": {"Ge–Ge": 2.38}, "bulk": {"Ge–Ge": 2.46}}, "roomiest_hole's_radius_A": {"bicrystal": 3.0, "bulk": 2.46}}, "r²SCAN_sites": {"about": "The 12 most disturbed of the boundary's unlike sites, and then the bulk's.", "columns": ["element", "height_over_the_boundary_A", "in_each_repeat", "bonds", "shortest_bond_A", "mean_bond_A", "voronoi_volume_A3", "bader_charge_e"], "rows": [["Ge", 0.33, 1, 4, 2.43, 2.47, 24.7, -0.02], ["Ge", 0.33, 1, 4, 2.43, 2.47, 24.7, -0.02], ["Ge", 0.44, 1, 4, 2.39, 2.44, 21.9, 0.01], ["Ge", 0.45, 1, 4, 2.4, 2.44, 21.9, 0.0], ["Ge", -1.0, 1, 4, 2.4, 2.44, 23.0, 0.01], ["Ge", -0.9, 1, 4, 2.46, 2.48, 24.1, 0.01], ["Ge", -1.58, 1, 4, 2.45, 2.51, 25.1, 0.0], ["Ge", -1.58, 1, 4, 2.45, 2.51, 25.1, 0.0], ["Ge", 0.88, 1, 4, 2.48, 2.49, 24.7, 0.03], ["Ge", 0.61, 1, 4, 2.4, 2.49, 24.0, 0.05], ["Ge", 1.92, 1, 4, 2.41, 2.46, 22.9, -0.02], ["Ge", 1.92, 1, 4, 2.41, 2.46, 22.9, -0.02], ["Ge", "bulk", null, 4, 2.46, 2.46, 22.9, 0.0]]}, "band_edges_eV": {"about": "The bicrystal's levels are of its sampled k-points alone, which can miss their extremes by tenths of an eV, and a level within about 0.05 eV of an edge can't be told from it. The grains' edges are the perfect crystal's, aligned by the potentials at the atoms in their middles, and where the grains differ, the edge nearer to midgap is taken, and their offset alone narrows the cell's gap. A level beyond its edge, or a gap wider than the crystal's, comes from that sampling or the thin grains, and means only that no level was found in the gap there.", "r²SCAN": {"gap": 0.52, "the_perfect_crystal's_gap": 0.35, "highest_filled_level_over_the_valence_edge": -0.19, "lowest_empty_level_over_the_conduction_edge": -0.02}, "HSE06": {"gap": 0.85, "the_perfect_crystal's_gap": 0.71, "highest_filled_level_over_the_valence_edge": -0.19, "lowest_empty_level_over_the_conduction_edge": -0.06}}, "r²SCAN_other_forms": [{"repeat_in_coincidence_cells": 2, "boundary_energy_J_m2": 0.451, "excess_volume_A3_per_A2": 0.18}, {"repeat_in_coincidence_cells": 2, "boundary_energy_J_m2": 0.455, "excess_volume_A3_per_A2": 0.19}], "r²SCAN_structure": {"about": "The relaxed bicrystal, in Cartesian Å. One boundary lies at z = 16.81, and the other at about 0.", "cell": [[8.028, 0.0, 0.0], [2.007, 19.969, 0.0], [0.0, 0.0, 33.617]], "atoms": ["Ge 3.01 13.55 0.15", "Ge 7.02 13.54 0.15", "Ge 5.01 5.64 0.33", "Ge 1.01 5.64 0.33", "Ge 5.01 12.12 0.44", "Ge 9.04 12.12 0.45", "Ge 7.03 7.06 0.61", "Ge 3.01 7.00 0.88", "Ge 5.07 1.70 1.31", "Ge 0.96 1.70 1.31", "Ge 9.03 18.17 1.39", "Ge 5.02 18.30 1.39", "Ge 5.75 3.95 1.92", "Ge 8.30 3.95 1.92", "Ge 7.03 0.52 2.15", "Ge 3.01 0.71 2.17", "Ge 3.03 14.78 2.30", "Ge 7.01 14.78 2.31", "Ge 3.03 17.23 2.44", "Ge 7.01 17.23 2.45", "Ge 5.02 11.52 2.79", "Ge 9.03 11.54 2.80", "Ge 7.03 7.86 3.10", "Ge 3.01 7.88 3.23", "Ge 9.04 13.91 3.42", "Ge 5.02 13.88 3.43", "Ge 7.03 10.35 3.55", "Ge 3.01 10.37 3.59", "Ge 5.08 4.50 4.17", "Ge 0.95 4.50 4.17", "Ge 5.04 6.95 4.30", "Ge 0.98 6.95 4.30", "Ge 7.03 1.05 4.58", "Ge 3.01 1.03 4.59", "Ge 3.01 17.63 4.95", "Ge 7.02 17.63 4.98", "Ge 3.01 3.45 5.01", "Ge 7.02 3.45 5.22", "Ge 1.00 0.05 5.57", "Ge 5.03 0.05 5.57", "Ge 9.03 14.26 5.80", "Ge 5.02 14.26 5.80", "Ge 7.02 10.75 6.01", "Ge 3.01 10.77 6.04", "Ge 9.04 16.69 6.06", "Ge 5.00 16.69 6.06", "Ge 7.03 13.16 6.66", "Ge 3.01 13.17 6.69", "Ge 5.03 7.35 6.72", "Ge 0.99 7.35 6.73", "Ge 1.00 9.79 7.03", "Ge 5.02 9.79 7.03", "Ge 3.01 3.87 7.44", "Ge 7.02 3.86 7.60", "Ge 3.01 6.31 7.70", "Ge 7.02 6.31 7.74", "Ge 1.01 0.48 8.01", "Ge 5.02 0.47 8.01", "Ge 9.05 17.08 8.51", "Ge 5.00 17.07 8.52", "Ge 1.03 2.88 8.54", "Ge 4.99 2.87 8.54", "Ge 9.03 19.48 9.03", "Ge 5.01 19.48 9.04", "Ge 7.03 13.58 9.09", "Ge 3.01 13.58 9.12", "Ge 7.02 16.03 9.42", "Ge 9.03 10.20 9.42", "Ge 5.02 10.20 9.42", "Ge 3.01 16.02 9.54", "Ge 5.02 12.56 10.09", "Ge 9.03 12.56 10.09", "Ge 3.01 6.70 10.12", "Ge 7.02 6.72 10.16", "Ge 3.01 9.14 10.31", "Ge 7.02 9.16 10.33", "Ge 1.02 3.30 10.99", "Ge 5.00 3.29 10.99", "Ge 1.01 5.74 11.20", "Ge 5.01 5.74 11.20", "Ge 9.03 19.90 11.47", "Ge 5.02 19.90 11.47", "Ge 7.02 16.42 11.84", "Ge 3.01 16.42 12.02", "Ge 7.02 2.34 12.06", "Ge 3.01 2.33 12.09", "Ge 7.02 18.86 12.42", "Ge 3.01 18.86 12.42", "Ge 5.03 12.93 12.53", "Ge 9.02 12.93 12.53", "Ge 3.01 9.55 12.66", "Ge 7.02 9.58 12.68", "Ge 5.07 15.36 12.90", "Ge 8.98 15.35 12.90", "Ge 3.01 11.87 13.45", "Ge 7.02 11.89 13.50", "Ge 1.00 6.20 13.62", "Ge 5.01 6.17 13.63", "Ge 0.99 8.64 13.68", "Ge 5.02 8.63 13.69", "Ge 7.04 2.76 14.57", "Ge 2.99 2.77 14.59", "Ge 7.03 5.27 14.74", "Ge 3.00 5.28 14.75", "Ge 7.02 19.34 14.84", "Ge 3.01 19.17 14.85", "Ge 5.73 15.77 15.22", "Ge 8.31 15.77 15.23", "Ge 5.02 1.74 15.61", "Ge 1.00 1.64 15.61", "Ge 5.08 18.13 15.70", "Ge 8.96 18.13 15.70", "Ge 3.01 11.13 15.81", "Ge 5.04 9.78 15.84", "Ge 9.01 9.78 15.84", "Ge 7.02 11.24 15.91", "Ge 7.03 6.42 16.96", "Ge 3.01 6.43 16.96", "Ge 9.02 14.33 17.13", "Ge 5.02 14.33 17.14", "Ge 5.03 7.85 17.25", "Ge 1.00 7.85 17.25", "Ge 3.01 12.91 17.42", "Ge 7.02 12.97 17.69", "Ge 4.96 18.27 18.12", "Ge 9.08 18.27 18.12", "Ge 1.00 1.80 18.20", "Ge 5.01 1.67 18.20", "Ge 1.73 16.02 18.73", "Ge 4.28 16.02 18.73", "Ge 3.01 19.45 18.96", "Ge 7.02 19.26 18.98", "Ge 7.00 5.19 19.11", "Ge 3.02 5.19 19.11", "Ge 7.00 2.74 19.25", "Ge 3.03 2.74 19.26", "Ge 5.01 8.44 19.60", "Ge 1.00 8.43 19.61", "Ge 3.00 12.11 19.91", "Ge 7.02 12.09 20.04", "Ge 1.00 6.06 20.23", "Ge 5.01 6.09 20.24", "Ge 3.00 9.62 20.36", "Ge 7.03 9.60 20.40", "Ge 4.96 15.47 20.98", "Ge 9.09 15.47 20.98", "Ge 4.99 13.02 21.11", "Ge 9.05 13.02 21.11", "Ge 3.01 18.92 21.39", "Ge 7.02 18.94 21.40", "Ge 7.02 2.34 21.76", "Ge 3.01 2.34 21.79", "Ge 7.02 16.52 21.82", "Ge 3.01 16.52 22.02", "Ge 9.04 19.92 22.38", "Ge 5.01 19.92 22.38", "Ge 1.00 5.71 22.61", "Ge 5.02 5.71 22.61", "Ge 3.01 9.21 22.82", "Ge 7.02 9.20 22.85", "Ge 0.99 3.28 22.87", "Ge 5.03 3.28 22.87", "Ge 3.01 6.81 23.47", "Ge 7.02 6.80 23.49", "Ge 5.00 12.62 23.53", "Ge 9.04 12.62 23.53", "Ge 9.04 10.18 23.84", "Ge 5.01 10.18 23.84", "Ge 7.02 16.10 24.25", "Ge 3.01 16.11 24.40", "Ge 7.02 13.66 24.51", "Ge 3.01 13.66 24.55", "Ge 9.03 19.49 24.82", "Ge 5.02 19.50 24.82", "Ge 0.98 2.89 25.32", "Ge 5.04 2.89 25.33", "Ge 9.00 17.09 25.35", "Ge 5.04 17.10 25.35", "Ge 1.00 0.49 25.84", "Ge 5.02 0.49 25.84", "Ge 3.01 6.39 25.90", "Ge 7.02 6.39 25.93", "Ge 3.01 3.94 26.23", "Ge 1.01 9.77 26.23", "Ge 5.02 9.77 26.23", "Ge 7.03 3.95 26.35", "Ge 5.01 7.40 26.90", "Ge 1.01 7.41 26.90", "Ge 7.02 13.26 26.93", "Ge 3.01 13.25 26.96", "Ge 7.03 10.83 27.12", "Ge 3.01 10.81 27.14", "Ge 9.02 16.67 27.80", "Ge 5.03 16.68 27.80", "Ge 9.03 14.23 28.01", "Ge 5.02 14.23 28.01", "Ge 1.01 0.07 28.28", "Ge 5.02 0.07 28.28", "Ge 3.01 3.55 28.65", "Ge 7.03 3.55 28.83", "Ge 3.01 17.63 28.87", "Ge 7.03 17.64 28.90", "Ge 3.01 1.11 29.23", "Ge 7.03 1.11 29.23", "Ge 5.01 7.04 29.34", "Ge 1.01 7.04 29.34", "Ge 7.03 10.42 29.47", "Ge 3.02 10.39 29.49", "Ge 4.97 4.61 29.71", "Ge 1.06 4.62 29.71", "Ge 7.02 8.10 30.26", "Ge 3.01 8.08 30.31", "Ge 9.04 13.77 30.43", "Ge 5.02 13.79 30.44", "Ge 9.04 11.33 30.49", "Ge 5.02 11.34 30.50", "Ge 3.00 17.21 31.38", "Ge 7.04 17.20 31.40", "Ge 3.00 14.70 31.55", "Ge 7.04 14.69 31.56", "Ge 3.02 0.62 31.65", "Ge 7.03 0.80 31.66", "Ge 4.31 4.20 32.03", "Ge 1.72 4.20 32.03", "Ge 5.02 18.23 32.42", "Ge 9.04 18.33 32.42", "Ge 4.96 1.84 32.51", "Ge 1.07 1.84 32.51", "Ge 7.02 8.84 32.62", "Ge 4.99 10.19 32.64", "Ge 1.03 10.19 32.65", "Ge 3.01 8.73 32.72"]}, "notes_on_the_results": {"doubts": ["Few or none of the search's random starts led straight to this form, so a lower one may well exist.", "On the final mesh the cleaved cell has a force of 0.2 eV/Å left.", "The grains are distorted even in their middles (an atom's neighbours lie up to 0.15 Å from their places), so the two boundaries interact. ", "Its other forms may differ from it only in their grains' thickness."]}, "run_times": ["search for the boundary's low forms, on Tersoff's potential for silicon (in LAMMPS) and the learned potential PET-MAD, 2 runs: 1,158 to 1,590 s each on 16 vCPUs (AMD EPYC).", "search for the boundary's low forms, on Kumagai's potential for silicon (in LAMMPS) and the learned potential PET-MAD, 2 runs: 1,237 to 1,548 s each on 16 vCPUs (AMD EPYC).", "r²SCAN relaxation of the bulk, in our DFT code (2 atoms): 6 s on 16 vCPUs (AMD EPYC).", "r²SCAN relaxation of one form of the boundary, with single points of it and of the perfect crystal, in our DFT code, 3 runs (232 to 240 atoms): 292 to 1,488 s each on 32 vCPUs (Intel Xeon).", "r²SCAN relaxation of one form of the boundary, with single points of it and of the perfect crystal, in our DFT code, 3 runs (112 to 116 atoms): 238 to 351 s each on 16 vCPUs (AMD EPYC, Intel Xeon).", "r²SCAN single points of the bicrystal and the perfect crystal, in our DFT code, 3 runs (232 to 240 atoms): 28 to 32 s each on one H100.", "search for the weakest cut, on the learned potential PET-MAD (232 atoms): 213 s on 16 vCPUs (AMD EPYC).", "r²SCAN relaxation and single point of the cleaved cell, in our DFT code, 3 runs (50 to 232 atoms): 22 to 87 s each on one H100.", "HSE06 relaxation of the bulk, in our DFT code (2 atoms): 26 s on 16 vCPUs (AMD EPYC).", "HSE06 single points of the bicrystal and the perfect crystal, in our DFT code (232 atoms): 74 s on one H100.", "HSE06 single point of the cleaved cell, in our DFT code (232 atoms): 66 s on one H100.", "PBEsol relaxation of the bulk, in our DFT code (2 atoms): 5 s on 16 vCPUs (AMD EPYC).", "PBEsol single points of the bicrystal and the perfect crystal, in our DFT code (232 atoms): 22 s on one H100.", "PBEsol single point of the cleaved cell, in our DFT code (232 atoms): 42 s on one H100.", "search for the perfect crystal's weakest flat cut, on the learned potential PET-MAD (50 atoms): 35 s on 8 vCPUs (Intel Xeon)."]}